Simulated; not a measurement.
{"subject": "Diffusion of Al along the coincidence interface of Cu(111) with Mo(110)", "series": ["Solutes and the host's own atoms diffusing along the coincidence interface of Cu(111) with Mo(110), in which the moving element changes", "Diffusion of Al along interfaces of Cu (fcc), in which the liner or cap changes"], "method": "Plane-wave PAW r²SCAN, at a cutoff of 450 eV, with no spin–orbit coupling, zero-point energy, tunnelling or entropy. The periodic cell has 184 sites and one defect, 8.8 Å from its images. Its size is fixed, as are the atoms at its second interface, 12.6 Å away through the Cu and 9.0 Å on the other side. The perfect crystal's cell has 108 sites, and meshes that are about as dense. A learned potential proposed the defect's forms and the hops between them, some of several atoms at once, from 4.5 Å into the Cu, where heights are negative, to 1.0 Å beyond the interface. The guest wasn't tried on the sites of the Mo or inside that, where it may lie lower. An optimiser of ours then relaxed on r²SCAN's forces the forms that might be lowest, and the forms and saddles of the lowest routes, aiming at 0.03 eV/Å, on 3 k-points and with a Gaussian smearing of 0.25 eV. Those runs had no spin. It passed by those of the host's hops that the potential, corrected by the case's DFT results, put about 0.3 eV or more under their route's top. Hops in which atoms pass from site to site in a ring round the cell were left out. Each relaxed hop was traced from end to end, in steps that move no atom by more than about 1 Å, so a short one may have no points but its ends and its top. No frequencies were calculated. Each energy is a single point on 24 k-points, with a search for lower electronic states, extrapolated from a smearing of 0.15 eV. There the program solves a few k-points and interpolates to the rest, and the search's trials take a coarser mesh. The other methods are such single points on r²SCAN's deciding structures, on 24 k-points, scaled to their own volume of Cu: PBEsol (360 eV, lengths × 0.9964) and RPBE (360 eV, lengths × 1.0269). Lengths, charges and moments are r²SCAN's. A route is a chain of hops that carries Al on without end, at least partly along the named direction, and its migration barrier is its highest point over that defect's lowest form. A guest and its vacancy or extra atom travel together, within about half the cell's width, so routes on which they part are left out. Each activation energy counts from the lowest state in its own cell, so where the interface binds the mover it can have a higher one than the crystal and still carry more. An activation energy adds the cost of forming that defect from the lowest state of Al in the same cell, with the host's atoms taken from or given to the perfect crystal.", "known_errors": "In random cases without a gap, a second search, twice as hard and on another potential, changed the easiest direction's value by 0.03 eV on average (2% of the mean value), and by over 0.1 eV in 4 of 32, and the other direction's by 0.02 eV on average (1% of the mean value), and by over 0.1 eV in 3 of 32. In tests, mostly of metals' grain boundaries, a new search in a cell of about twice the area changed the easiest direction's value by 0.15 eV on average (8% of the mean value), and by over 0.1 eV in 7 of 12, and the other direction's by 0.13 eV on average (6% of the mean value), and by over 0.1 eV in 3 of 11. One ordered boundary or interface at 0 K isn't a real one, which is more disordered and has many routes.", "lab_check": "This sort missed its lab check, of activation energies along wires' interfaces. Differences between liners or caps were off by 0.39 eV, or 128% of their measured size. Real liners and caps are often amorphous, and ours are crystals.", "clean_interface": {"method": "r²SCAN", "surface_cells_of_wire_and_partner": [10, 8], "angle_between_their_shortest_lattice_vectors_deg": 5.3, "wire_strain_percent": 0, "partner_principal_strains_percent": [0.3, -1.7], "wire_thickness_A": 12.6, "partner_thickness_A": 9.0, "wire_atoms_in_a_full_layer": 20, "wire_atoms_added_at_the_interface": 0, "wires_outer_layers": [{"atoms": 20, "spacing_from_the_partners_first_layer_A": 2.26}], "pairs_across_the_interface": {"Cu-Mo": {"shortest_A": 2.63, "within_3.43_A": {"pairs_per_nm2": 54.2, "mean_A": 2.83}}}, "work_of_separation_J_m2": 3.59, "work_of_parting_one_layer_within_the_wire_J_m2": 3.09, "found_by": "learned potentials' searches over translations and the number of the wire's atoms, with the lowest forms relaxed in r²SCAN. The orientation and termination were chosen, and the interface was kept sharp."}, "in_the_perfect_crystal": [{"defect": "Al on a site", "searched": {"PET-MAD": {"starts": 5, "forms": 1}, "r²SCAN": {"forms": 1}}, "forms": [{"form": "A", "Al": {"neighbours_A": {"Cu": [2.54, 2.54, 2.54, 2.54, 2.54, 2.54, 2.54, 2.55, 2.55, 2.55, 2.55, 2.55]}, "next_atom_beyond_those_A": 3.58, "Voronoi_volume_A3": 11.7, "from_the_nearest_Cu_site_A": 0.0, "Bader_charge_e": 1.75}, "over_the_lowest_form_eV": {"r²SCAN": 0.0}}], "lowest_form_over_the_lowest_state_of_Al_here_eV": {"r²SCAN": 0.0, "PBEsol": 0.0, "RPBE": 0.0}}, {"defect": "Al in place of Cu, with one Cu vacancy", "searched": {"PET-MAD": {"starts": 20, "forms": 8, "paths": 22}, "r²SCAN": {"forms": 8, "paths": 2, "further_tops_looked_at": 5}}, "forms": [{"form": "A", "Al": {"neighbours_A": {"Cu": [2.51, 2.51, 2.51, 2.51, 2.53, 2.53, 2.57, 2.57, 2.57, 2.57, 2.6]}, "next_atom_beyond_those_A": 3.49, "Voronoi_volume_A3": 12.6, "from_the_nearest_Cu_site_A": 0.07, "Bader_charge_e": 1.7}, "emptiest_Cu_site_before_it_was_emptied": {"neighbours_A": {"Cu": [2.53, 2.53, 2.53, 2.53, 2.53, 2.53, 2.53, 2.53, 2.53, 2.53, 2.53, 2.53]}, "next_atom_beyond_those_A": 3.58, "Voronoi_volume_A3": 11.4}, "nearest_atom_to_that_site_now_A": 2.46, "Al_to_that_A": 2.46, "over_the_lowest_form_eV": {"r²SCAN": 0.0}}, {"form": "B", "Al": {"neighbours_A": {"Cu": [2.54, 2.54, 2.54, 2.54, 2.54, 2.54, 2.54, 2.54, 2.55, 2.55, 2.55, 2.55]}, "next_atom_beyond_those_A": 3.58, "Voronoi_volume_A3": 11.6, "from_the_nearest_Cu_site_A": 0.02, "Bader_charge_e": 1.76}, "emptiest_Cu_site_before_it_was_emptied": {"neighbours_A": {"Cu": [2.53, 2.53, 2.53, 2.53, 2.53, 2.53, 2.53, 2.53, 2.53, 2.53, 2.53, 2.53]}, "next_atom_beyond_those_A": 3.58, "Voronoi_volume_A3": 11.4}, "nearest_atom_to_that_site_now_A": 2.49, "Al_to_that_A": 3.56, "over_the_lowest_form_eV": {"r²SCAN": 0.02}}], "lowest_form_over_the_lowest_state_of_Al_here_eV": {"r²SCAN": 1.13, "PBEsol": 1.2, "RPBE": 0.98}, "main_hops": [{"hop": 1, "between_forms": ["A", "A"], "atoms_that_move_A": [["Al", 2.38]], "Al_at_the_top": {"neighbours_A": {"Cu": [2.35, 2.35, 2.35, 2.35, 2.73, 2.73, 2.73, 2.73]}, "next_atom_beyond_those_A": 3.31, "Voronoi_volume_A3": 14.5, "Bader_charge_e": 1.72}, "top_over_its_two_ends_eV": {"r²SCAN": [0.68, 0.68]}, "top_over_the_lowest_form_eV": {"r²SCAN": 0.68}}, {"hop": 2, "between_forms": ["A", "B"], "atoms_that_move_A": [["Cu", 2.46]], "Cu_at_the_top": {"neighbours_A": {"Cu": [2.33, 2.34, 2.35, 2.35, 2.7, 2.72, 2.74], "Al": [2.7]}, "next_atom_beyond_those_A": 3.3, "Voronoi_volume_A3": 14.4, "Bader_charge_e": 0.02}, "top_over_its_two_ends_eV": {"r²SCAN": [0.76, 0.74]}, "top_over_the_lowest_form_eV": {"r²SCAN": 0.76}}], "lowest_route_in_any_direction": {"hops_in_a_repeat": 7, "repeat_A": 2.53, "highest_hop": 2, "migration_barrier_eV": {"r²SCAN": 0.76, "PBEsol": 0.78, "RPBE": 0.65}}}, {"defect": "Al as an interstitial, or on a site beside an interstitial Cu atom", "not_calculated": "The learned potential put this defect's forms, and any routes that it found, over 1 eV above another's."}], "at_the_interface": [{"defect": "Al on a site", "searched": {"PET-MAD": {"starts": 28, "forms": 12}, "r²SCAN": {"forms": 6}}, "forms": [{"form": "A", "Al": {"height_A": -1.08, "neighbours_A": {"Cu": [2.5, 2.5, 2.53, 2.53, 2.56, 2.56, 2.6, 2.6, 2.69], "Mo": [2.68, 2.85, 2.86]}, "next_atom_beyond_those_A": 3.41, "Voronoi_volume_A3": 12.7, "from_the_nearest_Cu_site_A": 0.02, "Bader_charge_e": 1.57}, "over_the_lowest_form_eV": {"r²SCAN": 0.0}}, {"form": "B", "Al": {"height_A": -1.1, "neighbours_A": {"Cu": [2.45, 2.52, 2.52, 2.54, 2.55, 2.56, 2.57, 2.65, 2.67], "Mo": [2.68, 2.78, 2.99]}, "next_atom_beyond_those_A": 3.42, "Voronoi_volume_A3": 12.6, "from_the_nearest_Cu_site_A": 0.06, "Bader_charge_e": 1.59}, "over_the_lowest_form_eV": {"r²SCAN": 0.02}}, {"form": "C", "Al": {"height_A": -1.11, "neighbours_A": {"Cu": [2.5, 2.5, 2.51, 2.57, 2.57, 2.6, 2.6, 2.64, 2.64], "Mo": [2.7, 2.86, 2.86]}, "next_atom_beyond_those_A": 3.52, "Voronoi_volume_A3": 12.8, "from_the_nearest_Cu_site_A": 0.05, "Bader_charge_e": 1.54}, "over_the_lowest_form_eV": {"r²SCAN": 0.04}}], "lowest_form_over_the_lowest_state_of_Al_here_eV": {"r²SCAN": 0.0, "PBEsol": 0.0, "RPBE": 0.0}}, {"defect": "Al in place of Cu, with one Cu vacancy", "searched": {"PET-MAD": {"starts": 292, "forms": 262, "paths": 620}, "r²SCAN": {"forms": 42, "paths": 28, "further_tops_looked_at": 20}}, "forms": [{"form": "A", "Al": {"height_A": -1.09, "neighbours_A": {"Cu": [2.45, 2.48, 2.5, 2.51, 2.7, 2.71, 2.86, 2.89, 3.1], "Mo": [2.71, 2.75, 2.91]}, "next_atom_beyond_those_A": 3.5, "Voronoi_volume_A3": 14.6, "from_the_nearest_Cu_site_A": 0.29, "Bader_charge_e": 1.4}, "emptiest_Cu_site_before_it_was_emptied": {"height_A": -1.16, "neighbours_A": {"Cu": [2.38, 2.41, 2.48, 2.51, 2.52, 2.55, 2.58, 2.64, 2.66], "Mo": [2.64, 2.68]}, "next_atom_beyond_those_A": 3.34, "Voronoi_volume_A3": 12.2}, "nearest_atom_to_that_site_now_A": 2.01, "Al_to_that_A": 2.13, "over_the_lowest_form_eV": {"r²SCAN": 0.0}}, {"form": "B", "Al": {"height_A": -1.13, "neighbours_A": {"Cu": [2.44, 2.45, 2.51, 2.55, 2.71, 2.76, 2.77, 2.88, 3.08], "Mo": [2.68, 2.75, 3.01]}, "next_atom_beyond_those_A": 3.56, "Voronoi_volume_A3": 14.6, "from_the_nearest_Cu_site_A": 0.48, "Bader_charge_e": 1.43}, "emptiest_Cu_site_before_it_was_emptied": {"height_A": -1.16, "neighbours_A": {"Cu": [2.38, 2.41, 2.48, 2.51, 2.52, 2.55, 2.58, 2.64, 2.66], "Mo": [2.64, 2.68]}, "next_atom_beyond_those_A": 3.34, "Voronoi_volume_A3": 12.2}, "nearest_atom_to_that_site_now_A": 1.9, "Al_to_that_A": 1.9, "over_the_lowest_form_eV": {"r²SCAN": 0.02}}, {"form": "C", "Al": {"height_A": -1.1, "neighbours_A": {"Cu": [2.44, 2.47, 2.5, 2.52, 2.71, 2.73, 2.86, 2.94, 3.1], "Mo": [2.68, 2.75, 2.97]}, "next_atom_beyond_those_A": 3.51, "Voronoi_volume_A3": 14.7, "from_the_nearest_Cu_site_A": 0.5, "Bader_charge_e": 1.42}, "emptiest_Cu_site_before_it_was_emptied": {"height_A": -1.18, "neighbours_A": {"Cu": [2.38, 2.42, 2.51, 2.52, 2.53, 2.53, 2.54, 2.63, 2.66], "Mo": [2.66, 2.67]}, "next_atom_beyond_those_A": 3.38, "Voronoi_volume_A3": 12.2}, "nearest_atom_to_that_site_now_A": 1.89, "Al_to_that_A": 1.89, "over_the_lowest_form_eV": {"r²SCAN": 0.02}}, {"form": "D", "Al": {"height_A": -1.07, "neighbours_A": {"Cu": [2.47, 2.51, 2.52, 2.52, 2.6, 2.64, 2.64, 2.68, 2.77], "Mo": [2.72, 2.8, 2.84]}, "next_atom_beyond_those_A": 3.28, "Voronoi_volume_A3": 13.0, "from_the_nearest_Cu_site_A": 0.11, "Bader_charge_e": 1.47}, "emptiest_Cu_site_before_it_was_emptied": {"height_A": -1.16, "neighbours_A": {"Cu": [2.38, 2.41, 2.48, 2.51, 2.52, 2.55, 2.58, 2.64, 2.66], "Mo": [2.64, 2.68]}, "next_atom_beyond_those_A": 3.34, "Voronoi_volume_A3": 12.2}, "nearest_atom_to_that_site_now_A": 2.01, "Al_to_that_A": 4.82, "over_the_lowest_form_eV": {"r²SCAN": 0.06}}, {"form": "E", "Al": {"height_A": -1.12, "neighbours_A": {"Cu": [2.45, 2.49, 2.54, 2.55, 2.59, 2.6, 2.61, 2.65], "Mo": [2.7, 2.85, 2.86]}, "next_atom_beyond_those_A": 3.41, "Voronoi_volume_A3": 13.6, "from_the_nearest_Cu_site_A": 0.07, "Bader_charge_e": 1.47}, "emptiest_Cu_site_before_it_was_emptied": {"height_A": -1.18, "neighbours_A": {"Cu": [2.38, 2.42, 2.51, 2.52, 2.53, 2.53, 2.54, 2.63, 2.66], "Mo": [2.66, 2.67]}, "next_atom_beyond_those_A": 3.38, "Voronoi_volume_A3": 12.2}, "nearest_atom_to_that_site_now_A": 2.03, "Al_to_that_A": 2.57, "over_the_lowest_form_eV": {"r²SCAN": 0.11}}, {"form": "F", "Al": {"height_A": -1.09, "neighbours_A": {"Cu": [2.47, 2.49, 2.49, 2.5, 2.67, 2.72, 2.83, 2.84, 3.11], "Mo": [2.74, 2.75, 2.86]}, "next_atom_beyond_those_A": 3.52, "Voronoi_volume_A3": 14.5, "from_the_nearest_Cu_site_A": 0.2, "Bader_charge_e": 1.39}, "emptiest_Cu_site_before_it_was_emptied": {"height_A": -1.09, "neighbours_A": {"Cu": [2.41, 2.49, 2.5, 2.52, 2.53, 2.56, 2.58, 2.64, 2.66], "Mo": [2.63, 2.72, 3.03]}, "next_atom_beyond_those_A": 3.44, "Voronoi_volume_A3": 12.4}, "nearest_atom_to_that_site_now_A": 1.82, "Al_to_that_A": 2.36, "over_the_lowest_form_eV": {"r²SCAN": 0.13}}, {"form": "G", "Al": {"height_A": -1.08, "neighbours_A": {"Cu": [2.44, 2.5, 2.53, 2.53, 2.57, 2.58, 2.64, 2.68, 2.75], "Mo": [2.7, 2.8, 2.87]}, "next_atom_beyond_those_A": 3.32, "Voronoi_volume_A3": 12.8, "from_the_nearest_Cu_site_A": 0.21, "Bader_charge_e": 1.52}, "emptiest_Cu_site_before_it_was_emptied": {"height_A": -1.09, "neighbours_A": {"Cu": [2.41, 2.49, 2.5, 2.52, 2.53, 2.56, 2.58, 2.64, 2.66], "Mo": [2.63, 2.72, 3.03]}, "next_atom_beyond_those_A": 3.44, "Voronoi_volume_A3": 12.4}, "nearest_atom_to_that_site_now_A": 1.83, "Al_to_that_A": 5.07, "over_the_lowest_form_eV": {"r²SCAN": 0.19}}, {"form": "H", "Al": {"height_A": -1.12, "neighbours_A": {"Cu": [2.43, 2.51, 2.52, 2.53, 2.53, 2.56, 2.57, 2.65, 2.66], "Mo": [2.67, 2.77, 3.01]}, "next_atom_beyond_those_A": 3.69, "Voronoi_volume_A3": 12.6, "from_the_nearest_Cu_site_A": 0.04, "Bader_charge_e": 1.6}, "emptiest_Cu_site_before_it_was_emptied": {"height_A": -3.18, "neighbours_A": {"Cu": [2.48, 2.5, 2.51, 2.52, 2.52, 2.52, 2.54, 2.54, 2.55, 2.55, 2.57, 2.66]}, "next_atom_beyond_those_A": 3.44, "Voronoi_volume_A3": 11.6}, "nearest_atom_to_that_site_now_A": 2.42, "Al_to_that_A": 3.44, "over_the_lowest_form_eV": {"r²SCAN": 0.27}}, {"form": "I", "Al": {"height_A": -1.17, "neighbours_A": {"Cu": [2.43, 2.5, 2.53, 2.53, 2.55, 2.57, 2.58, 2.59, 2.67], "Mo": [2.7, 2.72]}, "next_atom_beyond_those_A": 3.23, "Voronoi_volume_A3": 12.6, "from_the_nearest_Cu_site_A": 0.15, "Bader_charge_e": 1.6}, "emptiest_Cu_site_before_it_was_emptied": {"height_A": -3.22, "neighbours_A": {"Cu": [2.48, 2.5, 2.51, 2.51, 2.52, 2.52, 2.53, 2.53, 2.55, 2.57, 2.58, 2.58]}, "next_atom_beyond_those_A": 3.49, "Voronoi_volume_A3": 11.5}, "nearest_atom_to_that_site_now_A": 2.35, "Al_to_that_A": 4.19, "over_the_lowest_form_eV": {"r²SCAN": 0.34}}, {"form": "J", "Al": {"height_A": -1.09, "neighbours_A": {"Cu": [2.47, 2.49, 2.5, 2.5, 2.62, 2.71, 2.74, 2.8, 3.15], "Mo": [2.73, 2.81, 2.81]}, "next_atom_beyond_those_A": 3.57, "Voronoi_volume_A3": 14.3, "from_the_nearest_Cu_site_A": 0.29, "Bader_charge_e": 1.4}, "emptiest_Cu_site_before_it_was_emptied": {"height_A": -1.06, "neighbours_A": {"Cu": [2.49, 2.49, 2.52, 2.52, 2.55, 2.55, 2.58, 2.58, 2.7], "Mo": [2.64, 2.82, 2.82]}, "next_atom_beyond_those_A": 3.42, "Voronoi_volume_A3": 12.5}, "nearest_atom_to_that_site_now_A": 1.77, "Al_to_that_A": 2.55, "host_atoms_well_off_their_sites": 1, "over_the_lowest_form_eV": {"r²SCAN": 0.38}}, {"form": "K", "Al": {"height_A": -1.19, "neighbours_A": {"Cu": [2.41, 2.46, 2.49, 2.52, 2.55, 2.58, 2.65, 2.72], "Mo": [2.7, 2.71]}, "next_atom_beyond_those_A": 3.41, "Voronoi_volume_A3": 13.9, "from_the_nearest_Cu_site_A": 0.21, "Bader_charge_e": 1.52}, "emptiest_Cu_site_before_it_was_emptied": {"height_A": -1.11, "neighbours_A": {"Cu": [2.49, 2.49, 2.5, 2.54, 2.54, 2.58, 2.58, 2.62, 2.62], "Mo": [2.64, 2.84, 2.84]}, "next_atom_beyond_those_A": 3.53, "Voronoi_volume_A3": 12.5}, "nearest_atom_to_that_site_now_A": 2.35, "Al_to_that_A": 2.35, "over_the_lowest_form_eV": {"r²SCAN": 0.53}}], "lowest_form_over_the_lowest_state_of_Al_here_eV": {"r²SCAN": 0.91, "PBEsol": 0.98, "RPBE": 0.92}, "main_hops": [{"hop": 1, "between_forms": ["one that isn't listed", "one that isn't listed"], "atoms_that_move_A": [["Cu", 2.43]], "Cu_at_the_top": {"height_A": -2.04, "neighbours_A": {"Cu": [2.34, 2.37, 2.41, 2.45, 2.48, 2.51, 2.71, 2.77]}, "next_atom_beyond_those_A": 3.21, "Voronoi_volume_A3": 14.2, "Bader_charge_e": 0.05}, "top_over_the_lowest_form_eV": {"r²SCAN": 0.78}}, {"hop": 2, "between_forms": ["one that isn't listed", "F"], "atoms_that_move_A": [["Cu", 2.27]], "Cu_at_the_top": {"height_A": -1.09, "neighbours_A": {"Cu": [2.29, 2.31, 2.37]}, "next_atom_beyond_those_A": 2.61, "Voronoi_volume_A3": 14.8, "Bader_charge_e": -0.14}, "top_over_the_lowest_form_eV": {"r²SCAN": 0.79}}, {"hop": 3, "between_forms": ["G", "F"], "atoms_that_move_A": [["Cu", 2.71], ["Al", 2.56], ["Cu", 0.85]], "Al_at_the_top": {"height_A": -1.1, "neighbours_A": {"Cu": [2.45, 2.46, 2.5, 2.53, 2.72, 2.75, 2.79, 2.79, 2.82, 3.09], "Mo": [2.66, 2.76, 3.03]}, "next_atom_beyond_those_A": 3.59, "Voronoi_volume_A3": 13.5, "Bader_charge_e": 1.49}, "top_over_its_two_ends_eV": {"r²SCAN": [0.61, 0.67]}, "top_over_the_lowest_form_eV": {"r²SCAN": 0.8}}, {"hop": 4, "between_forms": ["E", "K"], "atoms_that_move_A": [["Al", 2.38]], "Al_at_the_top": {"height_A": -1.19, "neighbours_A": {"Cu": [2.32, 2.34, 2.37, 2.63, 2.72, 2.74], "Mo": [2.6, 2.88]}, "next_atom_beyond_those_A": 3.13, "Voronoi_volume_A3": 15.1, "Bader_charge_e": 1.58}, "top_over_its_two_ends_eV": {"r²SCAN": [0.73, 0.31]}, "top_over_the_lowest_form_eV": {"r²SCAN": 0.84}}, {"hop": 5, "between_forms": ["J", "H"], "atoms_that_move_A": [["Cu", 2.45]], "Cu_at_the_top": {"height_A": -2.05, "neighbours_A": {"Cu": [2.36, 2.37, 2.43, 2.44, 2.5, 2.69, 2.84], "Al": [2.55]}, "next_atom_beyond_those_A": 3.21, "Voronoi_volume_A3": 14.5, "Bader_charge_e": -0.08}, "top_over_its_two_ends_eV": {"r²SCAN": [0.49, 0.6]}, "top_over_the_lowest_form_eV": {"r²SCAN": 0.87}}, {"hop": 6, "between_forms": ["one that isn't listed", "one that isn't listed"], "atoms_that_move_A": [["Cu", 2.35]], "Cu_at_the_top": {"height_A": -3.18, "neighbours_A": {"Cu": [2.35, 2.36, 2.39, 2.39, 2.65, 2.69, 2.7], "Al": [2.63]}, "next_atom_beyond_those_A": 3.22, "Voronoi_volume_A3": 14.4, "Bader_charge_e": -0.02}, "top_over_the_lowest_form_eV": {"r²SCAN": 0.87}}, {"hop": 7, "between_forms": ["one that isn't listed", "one that isn't listed"], "atoms_that_move_A": [["Cu", 2.43]], "Cu_at_the_top": {"height_A": -3.17, "neighbours_A": {"Cu": [2.34, 2.36, 2.38, 2.4, 2.65, 2.66, 2.76], "Al": [2.6]}, "next_atom_beyond_those_A": 3.24, "Voronoi_volume_A3": 14.4, "Bader_charge_e": -0.05}, "top_over_the_lowest_form_eV": {"r²SCAN": 0.88}}, {"hop": 8, "between_forms": ["I", "B"], "atoms_that_move_A": [["Cu", 2.47]], "Cu_at_the_top": {"height_A": -2.18, "neighbours_A": {"Cu": [2.28, 2.31, 2.37, 2.37]}, "next_atom_beyond_those_A": 2.62, "Voronoi_volume_A3": 14.0, "Bader_charge_e": -0.01}, "top_over_its_two_ends_eV": {"r²SCAN": [0.58, 0.9]}, "top_over_the_lowest_form_eV": {"r²SCAN": 0.92}}], "lowest_route_along_[-101]": {"hops_in_a_repeat": 34, "repeat_A": {"[-101]": 12.64, "[1-21]": 0.0}, "highest_hop": 8, "migration_barrier_eV": {"r²SCAN": 0.92, "PBEsol": 0.92, "RPBE": 0.74}}, "lowest_route_along_[1-21]": {"hops_in_a_repeat": 12, "repeat_A": {"[-101]": 0.0, "[1-21]": 4.38}, "highest_hop": 5, "migration_barrier_eV": {"r²SCAN": 0.87, "PBEsol": 0.9, "RPBE": 0.67}}}, {"defect": "Al as an interstitial, or on a site beside an interstitial Cu atom", "not_calculated": "The learned potential put this defect's forms, and any routes that it found, over 1 eV above another's."}], "result": {"in the perfect crystal": {"carried_in_r²SCAN_by": "Al in place of Cu, with one Cu vacancy", "activation_energy_eV": {"r²SCAN": 1.88, "PBEsol": 1.98, "RPBE": 1.63}}, "along [-101]": {"carried_in_r²SCAN_by": "Al in place of Cu, with one Cu vacancy", "activation_energy_eV": {"r²SCAN": 1.83, "PBEsol": 1.9, "RPBE": 1.66}}, "along [1-21]": {"carried_in_r²SCAN_by": "Al in place of Cu, with one Cu vacancy", "activation_energy_eV": {"r²SCAN": 1.78, "PBEsol": 1.88, "RPBE": 1.59}}, "segregation_energy_eV_negative_if_bound": {"r²SCAN": -0.23, "PBEsol": -0.17, "RPBE": -0.23}, "easiest_top_over_the_lowest_state_in_the_perfect_crystal_eV": {"r²SCAN": 1.55, "PBEsol": 1.71, "RPBE": 1.36}, "easiest_direction_less_the_perfect_crystal_eV": {"r²SCAN": -0.1, "PBEsol": -0.1, "RPBE": -0.04}, "agreement": "In r²SCAN and PBEsol the activation energy is lower along the interface. In RPBE the difference is within 0.05 eV of zero. They span 0.06 eV, or 60% of the largest.", "with_the_segregation_energy_counted": {"about": "That difference plus the segregation energy is the change in the activation energy of the flux of Al, while it's dilute and in equilibrium with the perfect crystal. A strongly bound one soon fills its sites, and then gains less.", "easiest_direction_less_the_perfect_crystal_eV": {"r²SCAN": -0.33, "PBEsol": -0.27, "RPBE": -0.27}, "agreement": "The methods agree on the sign. In r²SCAN, PBEsol and RPBE that flux has a lower activation energy along the interface. They span 0.06 eV, or 18% of the largest."}, "log10_rates": {"about": "The common logarithm of (kT/h) exp(−E/kT), per second, with that activation energy as E. The prefactor is assumed, and entropies and correlation are left out, so it may be off by a few powers of ten.", "at_100_C": {"easiest direction": {"r²SCAN": -11.2, "PBEsol": -12.5, "RPBE": -8.6, "spread": 3.9}, "perfect crystal": {"r²SCAN": -12.5, "PBEsol": -13.9, "RPBE": -9.1, "spread": 4.8}}, "at_400_C": {"easiest direction": {"r²SCAN": -0.2, "PBEsol": -0.9, "RPBE": 1.2, "spread": 2.1}, "perfect crystal": {"r²SCAN": -0.9, "PBEsol": -1.7, "RPBE": 0.9, "spread": 2.6}}}}, "structures": {"of": "Al in place of Cu, with one Cu vacancy, at the interface, relaxed in r²SCAN", "cell_A": [[0.0, 8.7579, 0.0], [-12.641, 0.0, 0.0], [0.0, 0.8356, 21.565]], "interface_at_z_A": 10.78, "symbols": "Mo Mo Mo Mo Mo Mo Mo Mo Mo Mo Mo Mo Mo Mo Mo Mo Cu Cu Cu Cu Cu Cu Cu Cu Cu Cu Cu Cu Cu Cu Cu Cu Cu Cu Cu Cu Mo Mo Mo Mo Mo Mo Mo Mo Mo Mo Mo Mo Mo Mo Mo Mo Mo Mo Mo Mo Mo Mo Mo Mo Mo Mo Mo Mo Mo Mo Mo Mo Mo Mo Mo Mo Mo Mo Mo Mo Mo Mo Mo Mo Mo Mo Mo Mo Cu Cu Cu Cu Cu Cu Cu Cu Cu Cu Cu Cu Cu Cu Cu Cu Cu Cu Cu Cu Cu Cu Cu Cu Cu Cu Cu Cu Cu Cu Cu Cu Cu Cu Cu Cu Cu Cu Cu Cu Cu Cu Cu Cu Cu Cu Cu Cu Cu Cu Cu Cu Cu Cu Cu Cu Cu Cu Cu Cu Cu Cu Cu Cu Cu Cu Cu Cu Cu Cu Cu Cu Cu Cu Cu Cu Cu Cu Cu Cu Cu Cu Cu Cu Cu Cu Cu Cu Cu Cu Cu Cu Cu Cu Cu Cu Cu Cu Al", "lowest_form_A": [[-3.16, 2.21, 18.61], [-1.58, 4.44, 18.61], [-12.64, 2.3, 18.58], [-11.06, 4.5, 18.57], [-9.48, 2.3, 18.58], [-7.9, 4.44, 18.61], [-6.32, 2.21, 18.61], [-4.74, 4.38, 18.6], [-3.16, 6.59, 18.61], [-1.58, 8.82, 18.61], [-12.64, 6.68, 18.58], [-11.06, 8.88, 18.57], [-9.48, 6.68, 18.58], [-7.9, 8.82, 18.61], [-6.32, 6.59, 18.61], [-4.74, 8.76, 18.6], [-3.46, 3.55, 20.86], [-4.74, 1.41, 20.83], [-0.95, 3.27, 20.89], [-2.2, 1.24, 20.91], [-11.06, 3.08, 20.79], [-12.34, 0.94, 20.82], [-8.52, 3.27, 20.89], [-9.78, 0.94, 20.82], [-6.01, 3.55, 20.86], [-7.27, 1.24, 20.91], [-3.46, 7.93, 20.86], [-4.74, 5.79, 20.83], [-0.95, 7.64, 20.89], [-2.2, 5.62, 20.91], [-11.06, 7.46, 20.79], [-12.34, 5.32, 20.82], [-8.52, 7.64, 20.89], [-9.78, 5.32, 20.82], [-6.01, 7.93, 20.86], [-7.27, 5.62, 20.91], [-11.03, 2.29, 11.91], [-9.45, 4.46, 11.9], [-7.87, 2.24, 11.91], [-6.31, 4.4, 11.94], [-4.72, 2.2, 11.96], [-3.11, 4.38, 11.86], [-1.54, 2.29, 11.87], [-12.59, 4.48, 11.92], [-12.62, 2.28, 14.12], [-11.04, 4.47, 14.13], [-9.46, 2.27, 14.13], [-7.88, 4.43, 14.14], [-6.3, 2.22, 14.15], [-4.71, 4.41, 14.14], [-3.13, 2.24, 14.13], [-1.56, 4.44, 14.12], [-1.56, 2.25, 16.37], [-12.63, 4.46, 16.37], [-11.05, 2.28, 16.37], [-9.46, 4.46, 16.37], [-7.88, 2.25, 16.38], [-6.3, 4.42, 16.39], [-4.72, 2.22, 16.38], [-3.14, 4.42, 16.38], [-11.02, 6.68, 11.92], [-9.44, 8.84, 11.91], [-7.88, 6.61, 11.91], [-6.29, 8.76, 11.94], [-4.72, 6.58, 11.94], [-3.12, 8.79, 11.91], [-1.54, 6.62, 11.88], [-12.6, 8.84, 11.91], [-12.62, 6.65, 14.13], [-11.04, 8.85, 14.13], [-9.46, 6.64, 14.14], [-7.88, 8.81, 14.14], [-6.3, 6.6, 14.15], [-4.72, 8.78, 14.15], [-3.14, 6.6, 14.12], [-1.56, 8.82, 14.12], [-1.56, 6.63, 16.37], [-12.63, 8.85, 16.37], [-11.05, 6.66, 16.37], [-9.46, 8.84, 16.37], [-7.88, 6.63, 16.38], [-6.3, 8.8, 16.39], [-4.72, 6.6, 16.39], [-3.14, 8.8, 16.38], [-2.24, 1.84, 1.4], [-3.5, 4.07, 1.41], [-12.33, 1.73, 1.34], [-0.97, 3.97, 1.38], [-9.79, 1.73, 1.35], [-11.06, 3.91, 1.33], [-7.25, 1.84, 1.41], [-8.52, 3.97, 1.38], [-4.75, 1.89, 1.4], [-5.99, 4.07, 1.41], [-7.27, 3.28, 3.46], [-8.54, 1.07, 3.44], [-4.75, 3.3, 3.49], [-6.01, 1.11, 3.48], [-2.23, 3.28, 3.47], [-3.5, 1.11, 3.48], [-12.34, 3.24, 3.41], [-0.96, 1.07, 3.43], [-9.8, 3.24, 3.41], [-11.07, 1.04, 3.4], [-6.02, 2.57, 5.55], [-7.29, 0.36, 5.53], [-3.48, 2.57, 5.56], [-4.76, 0.39, 5.55], [-0.95, 2.52, 5.48], [-2.22, 0.35, 5.5], [-11.08, 2.5, 5.47], [-12.34, 0.32, 5.47], [-8.56, 2.53, 5.5], [-9.83, 0.32, 5.48], [-4.75, 1.91, 7.63], [-6.03, 4.09, 7.62], [-2.17, 1.81, 7.55], [-3.44, 4.03, 7.72], [-12.32, 1.73, 7.56], [-0.94, 3.93, 7.56], [-9.84, 1.75, 7.54], [-11.09, 3.91, 7.56], [-7.3, 1.86, 7.58], [-8.59, 3.99, 7.55], [-4.82, 3.66, 9.76], [-0.97, 0.96, 9.61], [-11.1, 0.86, 9.69], [-12.42, 3.06, 9.68], [-8.57, 1.1, 9.61], [-9.84, 3.14, 9.64], [-6.05, 1.41, 9.71], [-7.35, 3.46, 9.64], [-2.24, 6.21, 1.4], [-3.5, 8.44, 1.4], [-12.34, 6.11, 1.35], [-0.97, 8.35, 1.38], [-9.79, 6.11, 1.35], [-11.06, 8.29, 1.33], [-7.24, 6.22, 1.41], [-8.52, 8.35, 1.38], [-4.74, 6.27, 1.4], [-5.99, 8.44, 1.4], [-7.27, 7.66, 3.47], [-8.54, 5.45, 3.44], [-4.75, 7.68, 3.48], [-6.0, 5.48, 3.49], [-2.23, 7.66, 3.46], [-3.49, 5.48, 3.5], [-12.34, 7.62, 3.41], [-0.97, 5.44, 3.44], [-9.81, 7.62, 3.42], [-11.07, 5.42, 3.4], [-6.02, 6.94, 5.55], [-7.28, 4.74, 5.53], [-3.49, 6.95, 5.55], [-4.74, 4.75, 5.58], [-0.96, 6.89, 5.5], [-2.22, 4.72, 5.55], [-11.09, 6.88, 5.48], [-12.33, 4.7, 5.48], [-8.56, 6.9, 5.5], [-9.82, 4.7, 5.48], [-4.77, 6.28, 7.62], [-6.04, 8.46, 7.61], [-2.22, 6.19, 7.59], [-3.49, 8.46, 7.6], [-12.37, 6.08, 7.59], [-0.94, 8.32, 7.54], [-9.86, 6.12, 7.55], [-11.11, 8.28, 7.57], [-7.32, 6.24, 7.58], [-8.59, 8.36, 7.56], [-3.57, 5.76, 9.68], [-4.75, 8.07, 9.74], [-1.18, 5.16, 9.67], [-2.26, 7.73, 9.61], [-11.14, 5.23, 9.69], [-12.44, 7.38, 9.7], [-8.59, 5.48, 9.6], [-9.84, 7.51, 9.64], [-6.08, 5.79, 9.71], [-7.32, 7.85, 9.64], [-3.35, 1.64, 9.69]], "top_of_the_easiest_route_A": [[-3.16, 2.21, 18.61], [-1.58, 4.44, 18.61], [-12.64, 2.3, 18.58], [-11.06, 4.5, 18.57], [-9.48, 2.3, 18.58], [-7.9, 4.44, 18.61], [-6.32, 2.21, 18.61], [-4.74, 4.38, 18.6], [-3.16, 6.59, 18.61], [-1.58, 8.82, 18.61], [-12.64, 6.68, 18.58], [-11.06, 8.88, 18.57], [-9.48, 6.68, 18.58], [-7.9, 8.82, 18.61], [-6.32, 6.59, 18.61], [-4.74, 8.76, 18.6], [-3.46, 3.55, 20.86], [-4.74, 1.41, 20.83], [-0.95, 3.27, 20.89], [-2.2, 1.24, 20.91], [-11.06, 3.08, 20.79], [-12.34, 0.94, 20.82], [-8.52, 3.27, 20.89], [-9.78, 0.94, 20.82], [-6.01, 3.55, 20.86], [-7.27, 1.24, 20.91], [-3.46, 7.93, 20.86], [-4.74, 5.79, 20.83], [-0.95, 7.64, 20.89], [-2.2, 5.62, 20.91], [-11.06, 7.46, 20.79], [-12.34, 5.32, 20.82], [-8.52, 7.64, 20.89], [-9.78, 5.32, 20.82], [-6.01, 7.93, 20.86], [-7.27, 5.62, 20.91], [-11.11, 2.28, 11.91], [-9.55, 4.48, 11.92], [-7.95, 2.28, 11.91], [-6.43, 4.45, 11.94], [-4.83, 2.25, 11.88], [-3.26, 4.36, 11.88], [-1.64, 2.19, 11.95], [-12.68, 4.43, 11.91], [-12.68, 2.25, 14.13], [-11.1, 4.46, 14.13], [-9.52, 2.28, 14.14], [-7.94, 4.45, 14.14], [-6.35, 2.25, 14.13], [-4.78, 4.42, 14.14], [-3.2, 2.23, 14.14], [-1.62, 4.42, 14.13], [-1.6, 2.25, 16.38], [-12.66, 4.46, 16.37], [-11.08, 2.28, 16.37], [-9.5, 4.47, 16.37], [-7.92, 2.26, 16.38], [-6.34, 4.42, 16.38], [-4.76, 2.22, 16.38], [-3.18, 4.42, 16.38], [-11.12, 6.65, 11.9], [-9.54, 8.86, 11.93], [-7.98, 6.67, 11.93], [-6.38, 8.81, 11.9], [-4.82, 6.58, 11.92], [-3.23, 8.76, 11.94], [-1.62, 6.59, 11.94], [-12.69, 8.8, 11.9], [-12.68, 6.63, 14.13], [-11.1, 8.84, 14.13], [-9.52, 6.65, 14.14], [-7.94, 8.84, 14.14], [-6.36, 6.63, 14.15], [-4.78, 8.8, 14.13], [-3.2, 6.59, 14.13], [-1.62, 8.79, 14.15], [-1.6, 6.62, 16.38], [-12.66, 8.84, 16.37], [-11.08, 6.66, 16.37], [-9.5, 8.85, 16.37], [-7.92, 6.64, 16.38], [-6.34, 8.81, 16.38], [-4.76, 6.6, 16.38], [-3.18, 8.79, 16.38], [-2.17, 1.84, 1.42], [-3.43, 4.06, 1.42], [-12.28, 1.73, 1.35], [-0.91, 3.97, 1.39], [-9.73, 1.73, 1.34], [-11.01, 3.9, 1.33], [-7.18, 1.83, 1.39], [-8.46, 3.96, 1.37], [-4.68, 1.88, 1.39], [-5.92, 4.06, 1.39], [-7.16, 3.26, 3.44], [-8.42, 1.06, 3.42], [-4.63, 3.29, 3.48], [-5.89, 1.08, 3.45], [-2.11, 3.28, 3.49], [-3.37, 1.1, 3.47], [-12.21, 3.23, 3.41], [-0.84, 1.07, 3.44], [-9.69, 3.23, 3.4], [-10.95, 1.03, 3.4], [-5.86, 2.52, 5.49], [-7.11, 0.31, 5.5], [-3.32, 2.56, 5.54], [-4.58, 0.34, 5.52], [-0.78, 2.54, 5.52], [-2.04, 0.38, 5.54], [-10.89, 2.5, 5.46], [-12.15, 0.32, 5.48], [-8.38, 2.5, 5.49], [-9.62, 0.31, 5.48], [-4.58, 1.8, 7.53], [-5.88, 3.97, 7.51], [-2.03, 1.96, 7.6], [-3.86, 3.8, 8.73], [-12.09, 1.79, 7.53], [-0.7, 4.04, 7.58], [-9.58, 1.72, 7.57], [-10.82, 3.93, 7.53], [-7.09, 1.75, 7.56], [-8.35, 3.91, 7.58], [-0.64, 1.26, 9.62], [-1.75, 3.59, 9.77], [-10.77, 0.94, 9.65], [-11.97, 3.26, 9.6], [-8.2, 0.86, 9.68], [-9.46, 3.05, 9.7], [-5.73, 1.12, 9.59], [-6.88, 3.18, 9.64], [-2.18, 6.21, 1.42], [-3.43, 8.44, 1.41], [-12.28, 6.11, 1.35], [-0.91, 8.35, 1.38], [-9.74, 6.11, 1.34], [-11.01, 8.28, 1.33], [-7.18, 6.21, 1.39], [-8.46, 8.34, 1.37], [-4.67, 6.26, 1.39], [-5.92, 8.43, 1.39], [-7.15, 7.64, 3.45], [-8.42, 5.44, 3.42], [-4.63, 7.66, 3.47], [-5.88, 5.46, 3.46], [-2.11, 7.66, 3.48], [-3.37, 5.47, 3.51], [-12.22, 7.61, 3.42], [-0.85, 5.44, 3.46], [-9.68, 7.61, 3.41], [-10.96, 5.41, 3.4], [-5.83, 6.89, 5.53], [-7.13, 4.7, 5.48], [-3.31, 6.93, 5.56], [-4.57, 4.72, 5.57], [-0.79, 6.9, 5.52], [-2.07, 4.72, 5.59], [-10.89, 6.88, 5.47], [-12.16, 4.7, 5.48], [-8.36, 6.88, 5.5], [-9.64, 4.69, 5.47], [-4.48, 6.16, 7.62], [-5.8, 8.34, 7.56], [-1.98, 6.22, 7.62], [-3.24, 8.44, 7.61], [-12.07, 6.17, 7.54], [-0.71, 8.41, 7.57], [-9.56, 6.1, 7.57], [-10.81, 8.31, 7.54], [-7.05, 6.11, 7.58], [-8.31, 8.28, 7.58], [-3.11, 5.87, 9.78], [-4.45, 7.87, 9.67], [-0.6, 5.66, 9.64], [-1.9, 7.98, 9.71], [-10.75, 5.32, 9.64], [-12.03, 7.67, 9.6], [-8.17, 5.25, 9.7], [-9.48, 7.42, 9.7], [-5.58, 5.36, 9.65], [-6.9, 7.48, 9.65], [-3.23, 1.52, 9.7]]}, "run_times": ["search for forms and paths on the learned potential PET-MAD, 17 runs (107 to 184 atoms): 2 to 5,005 s each on 8 vCPUs (AMD EPYC, Intel Xeon).", "search for forms and paths on the learned potential PET-MAD, 2 runs (183 to 185 atoms): 4,498 to 11,890 s each on 16 vCPUs (AMD EPYC, Intel Xeon).", "force constants on the learned potential PET-MAD, from which DFT's optimiser starts, 20 runs (183 to 184 atoms): 59 to 456 s each on 8 vCPUs (AMD EPYC, Intel Xeon).", "r²SCAN relaxations of forms, paths and saddles in the DFT code, 22 runs (183 to 184 atoms): 16 to 366 s each on one H100.", "r²SCAN single point, with a search for lower electronic states, in the DFT code, 23 runs (107 to 184 atoms): 43 to 72 s each on one H100.", "PBEsol stresses of the perfect crystal, for its lattice, in the DFT code (1 atoms): 4 s on 16 vCPUs (AMD EPYC).", "PBEsol single point, with a search for lower electronic states, in the DFT code, 7 runs (183 to 184 atoms): 26 to 32 s each on one H100.", "RPBE stresses of the perfect crystal, for its lattice, in the DFT code (1 atoms): 5 s on 16 vCPUs (AMD EPYC).", "RPBE single point, with a search for lower electronic states, in the DFT code, 7 runs (183 to 184 atoms): 27 to 30 s each on one H100.", "r²SCAN single point, with a search for lower electronic states, in the DFT code, 5 runs (107 to 184 atoms): 30 to 65 s each on one H200.", "PBEsol single point, with a search for lower electronic states, in the DFT code (184 atoms): 24 s on one H200.", "RPBE single point, with a search for lower electronic states, in the DFT code (184 atoms): 29 s on one H200.", "r²SCAN relaxations of forms, paths and saddles in the DFT code, 8 runs (107 to 108 atoms): 97 to 443 s each on 8 vCPUs (AMD EPYC).", "PBEsol single point, with a search for lower electronic states, in the DFT code, 5 runs (107 to 108 atoms): 311 to 351 s each on 8 vCPUs (AMD EPYC).", "RPBE single point, with a search for lower electronic states, in the DFT code, 5 runs (107 to 108 atoms): 339 to 349 s each on 8 vCPUs (AMD EPYC).", "r²SCAN single point, with a search for lower electronic states, in the DFT code (108 atoms): 371 s on 16 vCPUs (AMD EPYC)."]}